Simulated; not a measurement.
{"formula": "BaV2P2", "space_group": "I4/mmm", "property": "plasma frequency and Fermi velocity", "method": {"name": "r²SCAN", "program": "The DFT code and BoltzTraP2 26.3.1", "known_error": "In our tests on 28 metals, its plasma frequencies missed the measured ones by 13% in the median and were mostly too high, most of all in the magnets Fe and FeSn, at 1.7 and 2.6 times the measured."}, "notes": ["BoltzTraP2 interpolated the bands from 469 irreducible k-points. The sums over the Fermi surface are at 300 K, without spin–orbit coupling, averaged over magnetic domains. The plasma frequency is Drude's, unscreened. All electrons are taken to have one mean free path λ, which isn't calculated. Correlations that make electrons heavier are left out.", "These are the figures of the magnetic order that is given, and can change much with that order."], "caution": "Some of these results are doubtful; see the notes after them.", "values": {"plasma_frequency_eV": 1.0, "rms_fermi_velocity_1e5_m_per_s": 2.84, "resistivity_times_mean_free_path_1e-16_ohm_m2": 141, "lowest_plasma_frequency_eV": 0.95, "highest_plasma_frequency_eV": 1.1, "resistivity_times_mean_free_path_along_best_axis_1e-16_ohm_m2": 118, "resistivity_times_mean_free_path_along_worst_axis_1e-16_ohm_m2": 157}, "structure": {"cell": {"a": 3.85, "c": 13.638}, "sites": [["Ba", "2a", 0, 0, 0], ["V", "4d", 0, 0.5, 0.25], ["P", "4e", 0, 0, 0.3558]], "relaxed_in": "r²SCAN", "starting_structure": "a guess, made by putting other elements into another crystal's structure, and relaxing or resizing it with learned potentials"}, "ground_state": {"method": "r²SCAN", "program": "dft", "energy_above_hull_meV_per_atom": 25, "magnetic_order": "antiferromagnetic"}, "notes_on_the_results": {"notes": ["The plasma frequency is 0.95 eV in the ab plane and 1.10 along c, with a root mean square of 1.00. On their own k-mesh, these sums have 0.096 states per eV and atom at the Fermi level.", "The resistivity times λ is 157 × 10⁻¹⁶ Ω m² in the ab plane and 118 along c, with a harmonic mean of 141.", "In this method it has few carriers, whose number rests on a slight overlap of the bands, so these figures are only rough.", "The remaining notes are on the crystal's structure and ground state.", "Only some starts reach its moments, and DFT often gives such a metal moments that the real one lacks, so this one's may not be real.", "In its magnetic order, a distortion strains the crystal by up to 0.3%, which is averaged out in the structure that is given."]}, "run_times": {"this_property": ["r²SCAN single point with band energies, 5 runs (10 atoms, 512 k-points, spin-polarised): from 14 s (bands at 80 k-points) to 35 s (bands at 184 k-points) on 16 vCPUs, summing to 2.0 min.", "BoltzTraP2, band interpolation and Boltzmann transport, 3 runs (10 atoms): from 4 s (14 bands, 80 irreducible k-points) to 4 s (14 bands, 469 irreducible k-points) on 4 vCPUs (Intel Xeon), summing to 12 s.", "Together these used 33 vCPU-minutes."]}}